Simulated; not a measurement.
{"film": "amorphous In–Ga–Zn oxide (In:Ga:Zn = 2:3:1)", "defect": "two H in an oxygen vacancy", "series": "Pairs of H in oxygen vacancies in amorphous In–Ga–Zn oxide (In:Ga:Zn = 2:3:1), from site to site", "method": "Plane-wave PAW DFT in our DFT code, at the one k-point (¼, ¼, ¼) and at the film's own fixed lattice. r²SCAN found the structures, with the middle of a smooth cutoff at 330 eV in the searches and then at 540 eV. HSE06, DD-PBE0 and HISS are single points at those structures, at 510 eV. DD-PBE0 has 1/ε∞ = 0.282 of exact exchange, by the film's calculated ε∞, and HISS is a double range-separated hybrid. An even number of electrons was relaxed without spin, and then tested for a lower magnetic state in r²SCAN, but in the hybrids only at saddles with a narrow gap. \"HSE06, relaxed\" is no single point, but has each structure converged again in HSE06. At each charge DFT relaxed starting structures about the site, and for a full shell that stayed there a learned potential proposed more. The lowest form at the site was taken, which needn't be the lowest in the cell. Where hops were searched, it then settled, step by step, into any lower minimum that it reaches with its electrons kept, either over less than 0.2 eV or, if that minimum is no hop away, by a way no higher than its lowest hop. Values are for the settled form unless they say otherwise. At charge 0 only forms with both H on metals were searched, and others may lie lower. At +2, which was searched less widely, the pair is H₂, or one H on metal with a hydroxyl near it. A hop moves an O or H by over 1.5 Å to another site, or changes what an H is bonded to. It keeps any trapped electrons at every minimum and saddle on its way, and in r²SCAN has a barrier back of at least 0.15 eV. Its barrier is r²SCAN's highest saddle over the start, with no zero-point energy or correction for images. Where it has several, those within 0.1 eV of that one were tested too, and some lower ones, as where its prefactor is large. Its rate adds the waiting time over any of them that lengthens the wait by a quarter or more in some method. An untested one may still be the slowest. A rate is along that one way, and counts no time in any minimum but the start. A hop's end may fall further. A single hop may be undone, so these aren't the activation energies of diffusion. Climbing-image nudged elastic bands (NEBs) ran towards the likeliest neighbouring minima. A saddle was sought at each hump, and any that converged was relaxed down both sides, until saddles, or NEBs with no hump, joined the two ends, or a few rounds had run. The lowest hops found are given, with each sort of end in turn. Rates are from harmonic transition-state theory with quantum modes and no thermal expansion, times Skodje and Truhlar's tunnelling factor for a parabolic barrier. A prefactor is one saddle's rate divided by exp(−barrier/kT), so it includes the zero-point energy, which the barrier leaves out. Every method's rate has r²SCAN's prefactor, in which any other mode within 15 cm⁻¹ of zero counts as 15. The modes are the whole cell's, at the lower cutoff. Structures and charges are r²SCAN's. In, Ga and Zn count as bonded to O within 2.65, 2.35 and 2.5 Å, and to H within 2.45, 2.2 and 2.25. A bond to O is broken or made if it passes that by 0.15 Å on both sides. Coordinates are in Å from the O, the vacant site, the H or the middle of two H.", "film's_making": "The film is modelled by 8 cubic, periodic and stoichiometric cells of 174 atoms, with no surface and no hydrogen of their own. A learned potential cooled each from a melt, at 10 K/ps from 1,900 to 700 K, at no pressure. r²SCAN relaxed the cells to zero pressure, though a cube keeps a shear stress of about 1 GPa, and aged them: it put a vacancy (neutral, and +2) or a proton at each O, or a hydride beside each metal atom, relaxed, undid that and relaxed again, and kept any form that was over 0.04 eV lower with no O–O or metal–metal bond. A wider search can still find lower ones. A sputtered or ALD film isn't made so, and its structure may differ.", "known_errors": "At 34 sites r²SCAN's search was repeated with twice the effort and another seed. Of their 50 lowest barriers, 37 stayed within 0.05 eV. The rest moved by a median of 24%, and three several-fold, mostly as the defect began in another form. At the full cutoff and with opposite finite differences, 12 hops' r²SCAN prefactors moved by 0.08 of a decade (root mean square; 20%), but the harmonic approximation itself wasn't tested. Converged again in cells eight times as large, in r²SCAN at the lower cutoff, 61 barriers moved by 0.10 eV (root mean square; 12% of their mean), and most where the defect rearranges the film widely. Nine more had saddles whose filled level lay over r²SCAN's conduction edge or within 0.3 eV of it, and at least four of those ionised. Even with their electrons kept at the defect, the nine fell by 25% on average (17% in HSE06 at those structures), and two by over 75%. At the same structures, 31 r²SCAN barriers differed in VASP by 0.05 eV (root mean square; 6%). Against the RPA at the same structures, 36 barriers of defects with H were on average 12% lower in r²SCAN, and 7 to 8% in HSE06 and DD-PBE0, while HISS's scattered by 12%. For 24 of bare vacancies, the root mean square difference was 5% in HSE06 and DD-PBE0, 10% in r²SCAN and 14% in HISS.", "lab_check": "We found no measured barrier or rate that is known to be this defect's, so these values are unchecked. Models of films' anneals and transistors' drift that were built on like calculations have missed their tests against measurements.", "cell": {"atoms": "In24 Ga36 Zn12 O102", "side_Å": 12.98, "film's_density_g/cm³": 5.81}, "site": "cell 2, site 93 (InGa2), an O that was chosen at random, apart from its cell's others", "charges": [{"charge": "0", "start": {"vacant_O_site_in_the_perfect_film": {"its_metals_(and_how_many_O_each_has)": "Ga at 1.85 Å (5 O), Ga at 2.02 Å (5 O), In at 2.09 Å (6 O)", "Bader_charge_e": -1.29, "electron's_potential_energy_over_the_mean_at_O_eV": 0.72}, "hydrogen_is": "two H on metals", "hydrogen": [{"nearest_O_Å": 2.506, "its_metals": "Ga at 1.63 Å (4 O), Zn at 1.70 Å (3 O)", "other_H_Å": 2.493, "Bader_charge_e": -0.45}, {"nearest_O_Å": 2.536, "its_metals": "Ga at 1.78 Å (4 O), In at 1.85 Å (5 O)", "other_H_Å": 2.493, "Bader_charge_e": -0.46}]}, "search": "31 relaxations at neighbouring places, 18 NEBs and 22 saddles", "ionising": "It can give electrons to the conduction band, as it becomes one H on metal and a hydroxyl. In r²SCAN the lowest such way found has its top 1.31 eV over the start. That is only an upper bound, and has no rate, since the band lies well over its true edge at this k-point.", "hops": [{"hop": "H moves among the metals", "saddles_on_the_way": 2, "H_moves_Å": [2.39, 2.69], "film's_change": {"furthest_move": "O by 0.86 Å", "move_over_0.5_Å": "2 O and 1 Zn", "bonds_broken": "1 Zn–O", "bonds_made": "1 Ga–O and 1 Zn–O"}, "saddle": {"its_unstable_mode_moves_most": "H", "hydrogen": [{"nearest_O_Å": 2.553, "its_metals": "Ga at 1.75 Å (4 O), In at 1.94 Å (5 O)", "other_H_Å": 2.47, "Bader_charge_e": -0.47}, {"nearest_O_Å": 2.399, "its_metals": "In at 1.83 Å (6 O)", "other_H_Å": 2.47, "Bader_charge_e": -0.43}], "atoms_within_3.5_Å_of_the_moving_H_xyz": "H 0.00 0.00 0.00; In 0.27 1.37 -1.19; Ga -2.17 -0.82 -0.19; O -2.06 0.95 -0.78; O 2.19 0.09 -1.13; H -1.28 0.82 1.95; Ga 2.50 -0.74 0.56; O 1.43 -2.17 1.14; O -1.50 -2.36 0.53; O 2.04 0.39 2.01; O 0.33 2.97 0.34; In -1.79 2.33 0.84; Zn 1.76 2.13 1.49; O -0.17 0.44 -3.11; O 0.97 -2.66 -1.50; Ga 0.10 -3.21 0.14; In 1.31 -1.13 -2.84", "imaginary_wavenumber_cm⁻¹": 124}, "end": {"hydrogen_is": "two H on metals", "hydrogen": [{"nearest_O_Å": 2.594, "its_metals": "Ga at 1.75 Å (4 O), In at 1.93 Å (5 O)", "other_H_Å": 2.743, "Bader_charge_e": -0.47}, {"nearest_O_Å": 2.379, "its_metals": "Ga at 1.63 Å (4 O), In at 2.43 Å (6 O)", "other_H_Å": 2.743, "Bader_charge_e": -0.47}]}, "end_over_the_start_eV": {"r²SCAN": 0.81, "HSE06": 0.9, "DD-PBE0": 0.93, "HISS": 1.11}, "barrier_eV": {"r²SCAN": 0.99, "HSE06": 1.06, "DD-PBE0": 1.09, "HISS": 1.28, "HSE06, relaxed": 1.07}, "barrier's_range_across_methods": {"eV": 0.29, "percent_of_their_mean": 27}, "zero-point_change_eV": -0.08, "rates": {"100 °C": {"prefactor_THz": 16.0, "log10_of_the_rate_per_second": {"r²SCAN": -0.2, "HSE06": -1.1, "DD-PBE0": -1.5, "HISS": -4.1, "HSE06, relaxed": -1.3}, "range_in_decades": 4.0, "H's_rate_over_D's": 1.6}, "250 °C": {"prefactor_THz": 9.2, "log10_of_the_rate_per_second": {"r²SCAN": 3.4, "HSE06": 2.8, "DD-PBE0": 2.5, "HISS": 0.6, "HSE06, relaxed": 2.6}, "range_in_decades": 2.8, "H's_rate_over_D's": 1.4}, "400 °C": {"prefactor_THz": 7.2, "log10_of_the_rate_per_second": {"r²SCAN": 5.4, "HSE06": 4.9, "DD-PBE0": 4.7, "HISS": 3.3, "HSE06, relaxed": 4.8}, "range_in_decades": 2.2, "H's_rate_over_D's": 1.3}}, "notes": ["At the end, relaxing in HSE06 led to another structure, with a move of 0.5 Å, so that has no value."]}, {"hop": "from two H on metals to H₂", "saddles_on_the_way": 1, "H_moves_Å": [0.87, 2.69], "film's_change": {"furthest_move": "Zn by 0.78 Å", "move_over_0.5_Å": "2 Zn and 1 In", "bonds_broken": "2 In–O and 1 Zn–O", "bonds_made": "1 Zn–O"}, "saddle": {"its_unstable_mode_moves_most": "H", "hydrogen": [{"nearest_O_Å": 2.413, "its_metals": "Ga at 1.77 Å (4 O), Zn at 1.97 Å (4 O)", "other_H_Å": 1.055, "Bader_charge_e": -0.28}, {"nearest_O_Å": 2.508, "its_metals": "Ga at 1.88 Å (4 O), In at 1.99 Å (4 O)", "other_H_Å": 1.055, "Bader_charge_e": -0.11}], "atoms_within_3.5_Å_of_the_moving_H_xyz": "H 0.00 0.00 0.00; H -0.45 -0.85 0.44; Ga 0.17 0.00 1.87; In -0.01 1.86 -0.69; O -1.35 1.22 1.73; Ga -0.56 -0.97 -2.28; O -2.11 -0.89 -1.30; O 1.63 -1.25 1.68; O 0.18 -2.40 -1.46; O 0.07 0.70 -2.78; Zn -1.18 -2.62 0.02; O 1.45 1.23 2.47; O -2.09 2.21 -1.09; Ga -3.08 0.66 -1.23; O -0.67 -0.80 3.32", "imaginary_wavenumber_cm⁻¹": 872}, "end": {"hydrogen_is": "H₂", "hydrogen": [{"nearest_O_Å": 1.888, "its_metals": "Zn at 2.09 Å (3 O)", "other_H_Å": 0.762, "Bader_charge_e": 0.11}, {"nearest_O_Å": 2.374, "its_metals": "Zn at 2.01 Å (3 O)", "other_H_Å": 0.762, "Bader_charge_e": -0.13}], "trapped_electrons": {"of_the_highest_filled_level": "In with 4 O has 24% (and gains 0.73 e), Ga with 4 O has 12% (and gains 0.36 e)", "closest_of_those_metals": "In–Ga at 2.66 Å, against 3.36 in the perfect film"}}, "end_over_the_start_eV": {"r²SCAN": 0.44, "HSE06": 0.39, "DD-PBE0": 0.41, "HISS": 0.46, "HSE06, relaxed": 0.38}, "barrier_eV": {"r²SCAN": 1.38, "HSE06": 1.39, "DD-PBE0": 1.44, "HISS": 1.59, "HSE06, relaxed": 1.39}, "barrier's_range_across_methods": {"eV": 0.21, "percent_of_their_mean": 14}, "zero-point_change_eV": -0.08, "rates": {"100 °C": {"prefactor_THz": 290.0, "log10_of_the_rate_per_second": {"HSE06": -4.4, "DD-PBE0": -5.0, "HISS": -7.0, "HSE06, relaxed": -4.3}, "range_in_decades": 2.7, "H's_rate_over_D's": 3.1}, "250 °C": {"prefactor_THz": 130.0, "log10_of_the_rate_per_second": {"HSE06": 0.7, "DD-PBE0": 0.2, "HISS": -1.2, "HSE06, relaxed": 0.7}, "range_in_decades": 1.9, "H's_rate_over_D's": 2.1}, "400 °C": {"prefactor_THz": 94.0, "log10_of_the_rate_per_second": {"HSE06": 3.5, "DD-PBE0": 3.2, "HISS": 2.1, "HSE06, relaxed": 3.6}, "range_in_decades": 1.5, "H's_rate_over_D's": 1.8}}, "notes": ["At the saddle, in r²SCAN, the highest filled level lies over the conduction edge or within 0.3 eV of it, so in a larger cell the band may take its electrons.", "At the end, in r²SCAN, the highest filled level lies over the conduction edge or within 0.3 eV of it, so in a larger cell the band may take its electrons."]}, {"hop": "from two H on metals to one H on metal and a hydroxyl", "saddles_on_the_way": 1, "H_moves_Å": [0.15, 2.71], "film's_change": {"furthest_move": "In by 0.76 Å", "move_over_0.5_Å": "1 In and 1 O", "bonds_broken": "2 In–O and 1 Ga–O"}, "saddle": {"its_unstable_mode_moves_most": "H", "hydrogen": [{"nearest_O_Å": 2.394, "its_metals": "Ga at 1.59 Å (4 O), Zn at 1.74 Å (3 O)", "other_H_Å": 3.148, "Bader_charge_e": -0.42}, {"nearest_O_Å": 1.293, "next_O_Å": 2.55, "between_those_O_Å": 2.93, "nearest_O's_metals": "Zn at 1.95 Å (4 O), Zn at 2.03 Å (4 O), Ga at 2.18 Å (5 O), Ga at 2.23 Å (4 O)", "other_H_Å": 3.148, "Bader_charge_e": 0.05}], "atoms_within_3.5_Å_of_the_moving_H_xyz": "H 0.00 0.00 0.00; O 0.37 -0.03 1.24; Ga -1.09 -1.46 0.34; In -1.04 0.60 -1.65; Zn 0.51 1.91 1.06; Ga 1.99 -1.39 0.70; O -2.48 -0.01 0.58; O -0.88 2.39 -0.31; O 0.52 -2.52 0.46; O 2.60 -0.86 -0.98; Zn 2.43 0.90 -1.51; O 2.35 1.85 0.18; Zn -0.31 -0.52 3.09; H -2.01 -2.35 -0.60; O -1.61 -1.94 2.15; O 1.06 1.81 -2.64", "imaginary_wavenumber_cm⁻¹": 1256}, "end": {"hydrogen_is": "one H on metal and a hydroxyl", "hydrogen": [{"nearest_O_Å": 2.512, "its_metals": "Ga at 1.62 Å (3 O), Zn at 1.70 Å (3 O)", "other_H_Å": 3.412, "Bader_charge_e": -0.43}, {"nearest_O_Å": 1.017, "next_O_Å": 1.55, "between_those_O_Å": 2.53, "nearest_O's_metals": "Zn at 1.91 Å (4 O), Zn at 1.93 Å (4 O), Ga at 2.27 Å (3 O)", "other_H_Å": 3.412, "Bader_charge_e": 0.6}], "trapped_electrons": {"of_the_highest_filled_level": "In with 4 O has 22% (and gains 0.69 e), Ga with 3 O has 13% (and gains 0.59 e)", "closest_of_those_metals": "In–Ga at 2.65 Å, against 3.36 in the perfect film"}}, "end_over_the_start_eV": {"r²SCAN": 0.55, "HSE06": 0.42, "DD-PBE0": 0.43, "HISS": 0.46, "HSE06, relaxed": 0.42}, "barrier_eV": {"r²SCAN": 1.58, "HSE06": 1.6, "DD-PBE0": 1.64, "HISS": 1.81, "HSE06, relaxed": 1.6}, "barrier's_range_across_methods": {"eV": 0.23, "percent_of_their_mean": 14}, "zero-point_change_eV": -0.07, "rates": {"100 °C": {"prefactor_THz": 470.0, "log10_of_the_rate_per_second": {"r²SCAN": -6.6, "HSE06": -6.9, "DD-PBE0": -7.5, "HISS": -9.7, "HSE06, relaxed": -6.9}, "range_in_decades": 3.1, "H's_rate_over_D's": 3.6}, "250 °C": {"prefactor_THz": 170.0, "log10_of_the_rate_per_second": {"r²SCAN": -1.0, "HSE06": -1.2, "DD-PBE0": -1.6, "HISS": -3.2, "HSE06, relaxed": -1.2}, "range_in_decades": 2.2, "H's_rate_over_D's": 2.1}, "400 °C": {"prefactor_THz": 110.0, "log10_of_the_rate_per_second": {"r²SCAN": 2.2, "HSE06": 2.1, "DD-PBE0": 1.8, "HISS": 0.5, "HSE06, relaxed": 2.1}, "range_in_decades": 1.7, "H's_rate_over_D's": 1.8}}, "notes": ["At the end, in r²SCAN, the highest filled level lies over the conduction edge or within 0.3 eV of it, so in a larger cell the band may take its electrons."]}]}], "note_on_the_runs": "A run of rough relaxations has up to four, with the time of all and the steps of the longest.", "run_times": ["rough r²SCAN relaxations of a search, in our DFT code, 8 runs (175 atoms): 414 to 3,105 s each on 4 vCPUs (AMD EPYC, Intel Xeon).", "rough r²SCAN bands, with their saddles and descents, in our DFT code, 17 runs (175 atoms): 90 to 3,780 s each on 8 vCPUs (AMD EPYC, Intel Xeon).", "rough r²SCAN bands, with their saddles and descents, in our DFT code (175 atoms): 1,113 s on 4 vCPUs (AMD EPYC).", "r²SCAN saddle search and single point, in our DFT code, 4 runs (175 atoms): 518 to 707 s each on 8 vCPUs (Intel Xeon).", "single points in HSE06, DD-PBE0, HISS, with the search for lower states, in our DFT code, 6 runs (175 atoms): 48 to 115 s each on one H100.", "HSE06 saddle search and single point, in our DFT code, 3 runs (175 atoms): 31 to 39 s each on one H100.", "r²SCAN relaxation and single point, in our DFT code, 3 runs (175 atoms): 436 to 473 s each on 8 vCPUs (Intel Xeon).", "HSE06 relaxation and single point, in our DFT code, 3 runs (175 atoms): 31 to 37 s each on one H100.", "the whole cell's rough r²SCAN force constants, by finite differences, in our DFT code, 5 runs (175 atoms): 202 to 257 s each on one H100.", "single points in r²SCAN, HSE06, DD-PBE0, HISS, with the search for lower states, in our DFT code, 2 runs (175 atoms): 55 to 65 s each on one H100."]}